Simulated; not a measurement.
{"material": "Cmcm Pd₃S(001) on F-43m AlSb(110)", "family": "metals on semiconductors and insulators", "design": {"substrate": "AlSb", "film": "Pd3S", "fit": 1}, "method": "One abrupt interface between two stoichiometric slabs in vacuum, at 0 K, with the film strained to the substrate. Indices are on the axes of each space group's standard setting. Each crystal was relaxed beforehand in r²SCAN+rVV10 in VASP. The learned potential PET-MAD ranked its faces and endings, and with D3 chose the arrangement, and but for magnetic metals and some other magnets set the film's thinning and inner displacements and each slab's far face, which DFT holds as they are. r²SCAN+rVV10 in our DFT code (PAW, 480 eV, dipole correction) relaxed up to 6 Å on each side of the interface, and the same atoms of each slab alone, for up to three pairs of endings. The values are those of the pair with the highest work of separation less the cost of its two cuts, which is the potential's less what the bare slabs gain in DFT. That pair's bare film is then compared, by its shape, with a table, made once beforehand, of the substrates that this library's calculations relaxed for the same cut of its face. Here the most like of them lies clearly above the lowest in a cell that tiles this one, of those with no more paired anions. So the film is also started from that lowest slab, strained to fit, and relaxed and run in the same way as the search's. It ends 0.22 J/m² lower, so the work of separation, the film's bare levels and the dipole are that film's. Band edges are those of the unstrained bulk crystals in HSE06, plus any spin–orbit shift, lined up by the atoms' potentials in each slab's middle, and followed to the interface along any field there. The spin–orbit shifts of AlSb are from r²SCAN in VASP.", "check_against_measurements": {"summary": "The barriers were compared with published measurements on 249 pairs, whatever face was measured and with a pair's two barriers related by its measured gap, and were 0.45 eV off for electrons and 0.53 for holes (root mean square), with the largest misses on wide gaps. Their differences between two substrates under one metal beat predicting none, though for electrons only narrowly without the gaps of over 5 eV, but those between two metals on one substrate didn't: they were 0.44 eV off against 0.38, though 70% of those measured at 0.2 eV or more had the right sign. The works were compared with those of 62 pairs, mostly from liquid drops on ceramics or glass and then raised by 28% (the median by which the solid metals' calculated surface energies exceed their liquids' measured surface tensions), and were 0.76 J/m² too high on average, most of all on nitrides, SiC and diamond, and their differences were worse than predicting none (1.04 against 0.54 J/m²). The dipole is unchecked. Where two metals' barriers were calculated to differ by 0.65 eV or more, the measured difference was typically a third of that, so a ranking of metals is the calculation's, and may not hold in real contacts. The 25 electron barriers that were calculated at 0.6 eV or less, with 1.5 eV or more for holes, were 0.5 eV too low on average. About a fifth of the library was added after this comparison: most of its magnets, ordered alloys and semimetals, every crystal of over 24 atoms, and those with Pr, Nd or a noble gas. Eleven electron barriers with those metals, seven of them Cr's, were then 0.77 eV off, or 0.43 without Cr on BN, which was 2.2 eV too low. Three more were stopped unfinished.", "properties": {"electron barrier": {"bar": "missed, with an error in a change of substrate of 0.63 eV, against a bar of 0.40 and 1.31 for predicting no change", "least_change_taken_as_resolved": "0.65 eV"}, "hole barrier": {"bar": "missed, with an error in a change of substrate of 0.80 eV, against a bar of 0.40 and 1.71 for predicting no change", "least_change_taken_as_resolved": "0.8 eV"}}, "failed": {"a barrier's change between two metals on one substrate": "an error of 0.44 eV, against a bar of 0.40 and 0.38 for predicting no change", "work of separation": "an error in a change of 1.04 J/m², against a bar of 0.45 and 0.54 for predicting no change"}}, "known_limit": "Against measurements of liquid metals on crystals with a gap, this method's works of separation did worse than predicting no change. They are those of ideal, clean faces, and can be many times the measured ones, above all on diamond, SiC and nitrides. Our DFT code often warns that a k-mesh, which is shifted off Γ, lacks the crystal's symmetry. For 107 bulk crystals with that warning, the HSE06 gaps were within 0.1 eV of VASP's. Its effect on the slabs is untested.", "warnings": ["Nothing tests how far the two crystals would react in time, or whether this interface could be grown. Other faces, endings or oxygen contents can give very different values."], "caution": "Some of these results are doubtful; see the notes after them.", "substrate": {"formula": "AlSb", "space_group": "F-43m", "lattice_lengths_A": [6.165, 6.165, 6.165], "face": "(110)", "cells_in_the_ending": 1, "outer_planes_before_relaxing": "AlSb, AlSb at 2.2 Å", "on_the_relaxed_bare_face": "each element's outermost atom lies at a depth of 0.0 Å for Sb and 0.8 Å for Al", "hse06_gap_eV": 1.55, "r2scan_rvv10_gap_without_spin_orbit_coupling_eV": 1.45, "spin_orbit_coupling_included": true, "bare_ionisation_energy_eV": 5.07, "bare_electron_affinity_eV": 3.52}, "film": {"formula": "Pd3S", "space_group": "Cmcm", "lattice_lengths_A": [7.367, 5.358, 6.299], "face": "(001)", "cells_in_the_ending": 1, "outer_planes_before_relaxing": "Pd, Pd₂S at 1.6 Å", "on_the_relaxed_bare_face": "each element's outermost atom lies at a depth of 0.0 Å for S and 0.4 Å for Pd", "note": "The lattice lengths are the unstrained crystal's, and the bare levels the strained film's.", "bare_work_function_eV": 5.23}, "fit": "4 cells of Pd₃S(001) on 3 of AlSb(110), with [100] along [1-1-2], in 80.6 Å² and 130 atoms; the film is strained by +2.5% and −0.4% in the plane and −2.6% along its normal", "values": {"electron_barrier_eV": 0.99, "hole_barrier_eV": 0.56, "work_of_separation_J_per_m2": 2.03, "shortest_distance_across_A": 2.45, "interface_dipole_eV": 0.72}, "standard_errors": {}, "definitions": {"electron_barrier_eV": "The substrate's conduction edge less the Fermi level.", "hole_barrier_eV": "The Fermi level less the substrate's valence edge.", "work_of_separation_J_per_m2": "The energy to part the interface into two relaxed slabs, with the film still strained.", "shortest_distance_across_A": "The shortest distance between an atom of the substrate and one of the film.", "interface_dipole_eV": "How far joining raises the film's levels against the substrate's, from where a common vacuum level puts them."}, "search": ["the learned potential PET-MAD, with D3's dispersion, relaxed 32 placings of 2 pairs of endings, and has a work of separation of 2.20 J/m² for this one, against its own bare slabs", "AlSb ends, before relaxing and in one cell of its face, in AlSb, AlSb at 2.2 Å", "Pd₃S ends, before relaxing and in one cell of its face, in Pd, Pd₂S at 1.6 Å"], "other_endings": ["with Pd₃S ending in Pd₂S, Pd at 1.6 Å, the search's own cells rank 0.81 J/m² behind in the same DFT, and that pair was taken no further"], "bonding": "shortest distance across 2.45 Å (Pd–Al, the film's atom first); contacts within 1.17 times their covalent radii and 0.7 Å of both atoms' shortest: Pd–Al 17.4 per nm² at 2.45–2.76 Å, S–Al 1.2 per nm² at 2.64 Å, Pd–Sb 14.9 per nm² at 2.67–2.84 Å", "structure": {"cell_A": [[4.359, 6.165, 0.0], [-8.719, 6.165, 0.0], [0.0, 0.0, 48.0]], "symbols": "Al Sb Al Sb Al Sb Al Sb Al Sb Al Sb Al Sb Al Sb Al Sb Al Sb Al Sb Al Sb Al Sb Al Sb Al Sb Al Sb Al Sb Al Sb Al Sb Al Sb Al Sb Al Sb Al Sb Al Sb Al Sb Al Sb Al Sb Al Sb Al Sb Al Sb Al Sb Al Sb Al Sb Pd Pd S Pd Pd Pd S Pd Pd Pd S Pd Pd Pd S Pd Pd Pd S Pd Pd Pd S Pd Pd Pd S Pd Pd Pd S Pd Pd Pd S Pd Pd Pd S Pd Pd Pd S Pd Pd Pd S Pd Pd Pd S Pd Pd Pd S Pd Pd Pd S Pd Pd Pd S Pd", "substrate_atoms": 66, "positions_from_the_learned_potential_A": [[-4.37, 6.65, 7.85], [-2.18, 7.9, 7.04], [-2.18, 9.22, 9.36], [-4.36, 10.77, 9.5], [-4.36, 6.19, 11.66], [-2.18, 7.74, 11.62], [-2.18, 9.25, 13.82], [-4.36, 10.79, 13.82], [-4.36, 6.17, 16.0], [-2.18, 7.71, 16.0], [-2.18, 9.25, 18.18], [-4.36, 10.79, 18.18], [-4.36, 6.17, 20.36], [-2.18, 7.71, 20.36], [-2.18, 9.25, 22.54], [-4.36, 10.79, 22.54], [-4.36, 6.18, 24.7], [-2.2, 7.74, 24.73], [-2.21, 9.26, 26.91], [-4.4, 10.85, 27.09], [-3.56, 5.15, 29.29], [-2.03, 7.53, 28.95], [-0.01, 0.49, 7.85], [-6.54, 7.9, 7.04], [-6.54, 9.22, 9.36], [0.0, 4.61, 9.5], [-0.0, 0.02, 11.66], [-6.54, 7.74, 11.62], [-6.54, 9.25, 13.82], [0.0, 4.62, 13.82], [0.0, 0.0, 16.0], [-6.54, 7.71, 16.0], [-6.54, 9.25, 18.18], [0.0, 4.62, 18.18], [-8.72, 6.17, 20.36], [-6.54, 7.71, 20.36], [2.18, 3.08, 22.54], [0.0, 4.62, 22.54], [-4.35, 12.28, 24.76], [-6.55, 7.68, 24.73], [2.06, 3.11, 26.83], [-0.04, 4.77, 26.9], [-5.5, 9.64, 29.41], [-6.63, 6.88, 28.76], [-0.01, 6.65, 7.85], [-2.18, 1.73, 7.04], [-2.18, 3.06, 9.36], [-4.36, 4.61, 9.5], [-0.0, 6.19, 11.66], [-2.18, 1.57, 11.62], [-2.18, 3.08, 13.82], [-4.36, 4.62, 13.82], [0.0, 6.17, 16.0], [-2.18, 1.54, 16.0], [-2.18, 3.08, 18.18], [-4.36, 4.62, 18.18], [0.0, 6.17, 20.36], [-2.18, 1.54, 20.36], [-2.18, 3.08, 22.54], [-4.36, 4.62, 22.54], [-0.0, 6.23, 24.66], [2.23, 7.64, 24.6], [-2.14, 3.16, 26.61], [-4.37, 4.59, 26.82], [0.05, 5.47, 29.68], [1.98, 7.79, 28.75], [-2.6, 8.98, 40.63], [-5.28, 5.2, 40.64], [-3.2, 11.19, 40.96], [-4.5, 7.49, 39.31], [-6.45, 6.05, 37.77], [-3.8, 9.8, 37.78], [-1.5, 9.99, 37.74], [-4.46, 7.46, 36.23], [-2.5, 8.87, 34.75], [-5.14, 5.14, 34.77], [-3.07, 11.11, 34.69], [-4.48, 7.46, 33.22], [-6.62, 6.13, 31.37], [-3.98, 9.91, 31.44], [-1.59, 10.06, 31.54], [-4.4, 7.45, 30.14], [1.75, 5.9, 40.63], [-0.92, 2.12, 40.64], [1.16, 8.11, 40.96], [-0.15, 4.41, 39.31], [-2.09, 2.97, 37.77], [0.56, 6.72, 37.78], [2.86, 6.9, 37.74], [-0.1, 4.38, 36.23], [1.87, 5.81, 34.67], [-0.78, 2.03, 34.71], [1.28, 8.07, 34.62], [-0.11, 4.33, 33.19], [-1.73, 3.7, 30.26], [0.56, 6.76, 31.78], [2.92, 6.81, 31.58], [0.74, 3.07, 28.96], [-6.96, 7.44, 40.63], [-5.28, 9.82, 40.64], [1.16, 3.48, 40.96], [-4.5, 12.11, 39.31], [2.27, 4.51, 37.77], [0.56, 2.1, 37.78], [-5.86, 8.45, 37.74], [-4.46, 12.08, 36.23], [-6.87, 7.34, 34.72], [-5.14, 9.76, 34.75], [1.29, 3.41, 34.71], [-4.46, 12.03, 33.14], [2.0, 4.55, 31.27], [0.35, 2.13, 31.55], [-6.0, 8.42, 31.8], [3.89, 5.97, 29.55], [-2.6, 4.36, 40.63], [-0.92, 6.74, 40.64], [-3.2, 6.56, 40.96], [-0.15, 9.03, 39.31], [-2.09, 7.59, 37.77], [-3.8, 5.18, 37.78], [-1.5, 5.36, 37.74], [-0.1, 9.0, 36.23], [-2.5, 4.25, 34.71], [-0.76, 6.69, 34.69], [-3.07, 6.49, 34.72], [-0.17, 9.08, 33.18], [-2.13, 7.75, 31.72], [-3.85, 5.15, 31.75], [-1.5, 5.48, 31.8], [-0.04, 8.97, 30.13]], "relaxed_positions_A": [[-4.37, 6.65, 7.85], [-2.18, 7.9, 7.04], [-2.18, 9.22, 9.36], [-4.36, 10.77, 9.5], [-4.36, 6.19, 11.66], [-2.18, 7.74, 11.62], [-2.18, 9.25, 13.82], [-4.36, 10.79, 13.82], [-4.36, 6.17, 16.0], [-2.18, 7.71, 16.0], [-2.18, 9.25, 18.18], [-4.36, 10.79, 18.18], [-4.36, 6.17, 20.36], [-2.18, 7.71, 20.36], [-2.18, 9.25, 22.54], [-4.36, 10.79, 22.54], [-4.36, 6.18, 24.7], [-2.21, 7.74, 24.73], [-2.22, 9.25, 26.93], [-4.4, 10.85, 27.11], [-3.57, 5.16, 29.31], [-2.02, 7.49, 28.96], [-0.01, 0.49, 7.85], [-6.54, 7.9, 7.04], [-6.54, 9.22, 9.36], [0.0, 4.61, 9.5], [-0.0, 0.02, 11.66], [-6.54, 7.74, 11.62], [-6.54, 9.25, 13.82], [0.0, 4.62, 13.82], [0.0, 0.0, 16.0], [-6.54, 7.71, 16.0], [-6.54, 9.25, 18.18], [0.0, 4.62, 18.18], [-8.72, 6.17, 20.36], [-6.54, 7.71, 20.36], [2.18, 3.08, 22.54], [0.0, 4.62, 22.54], [-4.35, 12.28, 24.77], [-6.54, 7.69, 24.72], [2.08, 3.11, 26.84], [-0.05, 4.71, 26.88], [-5.48, 9.69, 29.46], [-6.62, 6.91, 28.73], [-0.01, 6.65, 7.85], [-2.18, 1.73, 7.04], [-2.18, 3.06, 9.36], [-4.36, 4.61, 9.5], [-0.0, 6.19, 11.66], [-2.18, 1.57, 11.62], [-2.18, 3.08, 13.82], [-4.36, 4.62, 13.82], [0.0, 6.17, 16.0], [-2.18, 1.54, 16.0], [-2.18, 3.08, 18.18], [-4.36, 4.62, 18.18], [0.0, 6.17, 20.36], [-2.18, 1.54, 20.36], [-2.18, 3.08, 22.54], [-4.36, 4.62, 22.54], [-0.01, 6.23, 24.68], [2.23, 7.65, 24.62], [-2.16, 3.08, 26.69], [-4.36, 4.57, 26.81], [0.01, 5.45, 29.66], [1.87, 7.68, 28.81], [-2.6, 9.01, 40.66], [-5.27, 5.22, 40.66], [-3.19, 11.21, 40.99], [-4.49, 7.51, 39.33], [-6.44, 6.07, 37.8], [-3.79, 9.83, 37.8], [-1.49, 10.01, 37.77], [-4.45, 7.48, 36.25], [-2.46, 8.86, 34.74], [-5.1, 5.15, 34.78], [-3.05, 11.12, 34.72], [-4.5, 7.46, 33.24], [-6.62, 6.13, 31.37], [-3.99, 9.88, 31.53], [-1.63, 10.04, 31.64], [-4.43, 7.47, 30.16], [1.76, 5.93, 40.66], [-0.91, 2.14, 40.66], [1.17, 8.13, 40.99], [-0.14, 4.43, 39.33], [-2.08, 2.99, 37.8], [0.57, 6.75, 37.8], [2.87, 6.93, 37.77], [-0.09, 4.4, 36.25], [1.93, 5.81, 34.69], [-0.74, 2.04, 34.65], [1.3, 8.07, 34.66], [-0.1, 4.35, 33.21], [-1.77, 3.64, 30.26], [0.49, 6.76, 31.73], [2.9, 6.82, 31.62], [0.8, 3.09, 28.98], [-6.95, 7.47, 40.66], [-5.27, 9.85, 40.66], [1.17, 3.51, 40.99], [-4.49, 12.14, 39.33], [2.28, 4.53, 37.8], [0.57, 2.12, 37.8], [-5.85, 8.47, 37.77], [-4.45, 12.11, 36.25], [-6.85, 7.33, 34.74], [-5.08, 9.78, 34.74], [1.32, 3.43, 34.74], [-4.44, 12.06, 33.12], [2.02, 4.57, 31.32], [0.32, 2.16, 31.58], [-6.0, 8.41, 31.81], [3.96, 5.98, 29.61], [-2.6, 4.38, 40.66], [-0.91, 6.77, 40.66], [-3.19, 6.59, 40.99], [-0.14, 9.06, 39.33], [-2.08, 7.62, 37.8], [-3.79, 5.2, 37.8], [-1.49, 5.39, 37.77], [-0.09, 9.02, 36.25], [-2.46, 4.24, 34.75], [-0.71, 6.69, 34.69], [-3.05, 6.5, 34.74], [-0.15, 9.08, 33.19], [-2.14, 7.71, 31.7], [-3.89, 5.2, 31.76], [-1.53, 5.41, 31.8], [-0.11, 9.05, 30.15]], "largest_force_eV_per_A": 0.025}, "notes_on_the_results": {"warnings": ["The joined cell has rearranged, moving an atom of Al in AlSb by 2.9 Å and an atom of Pd in Pd₃S by 2.0 Å, and another search could end elsewhere.", "The crystals have begun to react or mix, and the values include that. These atoms have lost at least half of their shortest bonds to their own crystal, and are bonded to the other: 2 Pd of Pd₃S (from S to Al).", "Alone, the slab of Pd₃S has rearranged, moving an atom of Pd by 2.3 Å. Its bare levels are that slab's, and the work is measured against it.", "The joined cell is the search's own, and wasn't started again from the lower bare film, so it may not be the lowest. A lower one would have a higher work, and could have another line-up and dipole.", "The comparison with measurements had each search's own bare slabs and joined cell, so it doesn't test a work that is found this way."]}, "run_times": ["structure search with the learned potential PET-MAD and D3 (130 atoms): 359 s on 16 vCPUs (AMD EPYC).", "r²SCAN+rVV10 potentials and edges of a bulk crystal in our DFT code (2 atoms): 8 s on 16 vCPUs (AMD EPYC).", "HSE06 band edges of a bulk crystal in our DFT code (2 atoms): 15 s on 16 vCPUs (AMD EPYC).", "r²SCAN+rVV10 relaxation of a slab in our DFT code, 5 runs (64 to 130 atoms): 70 to 558 s each on 16 vCPUs (AMD EPYC, Intel Xeon).", "r²SCAN+rVV10 single point of a slab in our DFT code, 5 runs (64 to 130 atoms): 82 to 357 s each on 16 vCPUs (AMD EPYC).", "r²SCAN+rVV10 relaxation of the film that starts from the table's slab in our DFT code (64 atoms): 218 s on 16 vCPUs (Intel Xeon).", "r²SCAN+rVV10 single point of the film that starts from the table's slab in our DFT code (64 atoms): 173 s on 16 vCPUs (Intel Xeon).", "HSE06 band edges of AlSb, at listed points and over the zone, in our DFT code (2 atoms): 10 s on 16 vCPUs (AMD EPYC)."]}